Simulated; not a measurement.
{"title": "F dissolved in TiN, between its sites and at its vacancies", "series": ["F in conducting nitrides, at vacancies", "F in conducting nitrides, between the sites", "Light impurities in TiN, at N vacancies", "Light impurities in TiN, at Ti vacancies", "Light impurities in TiN, between the sites"], "method": "Plane-wave PAW DFT in VASP 6.6.1, in a neutral periodic cell of the ideal crystal, of fixed size, with no spin–orbit coupling. The supercells have no spin, though PBEsol tested the guest's main structures for a moment. The learned potentials PET-OMat-S 1.0 and PET-MAD-S 1.6 proposed structures and shaped the optimiser's steps, and give none of the values. r²SCAN relaxed them with quicker settings: a coarse 2×2×2 k-mesh, a smearing of 0.2 eV, a cutoff of 400 eV, and softer PAW datasets, some with fewer semicore shells. Those also gave the guest's force constants, by central differences with the host held still. Its final energies are single points at 500 eV, with the recommended or harder datasets, on a 5×5×5 mesh in the coarse mesh's density (Harris's energy), extrapolated from a smearing of 0.1 eV to none. For those each structure was given any symmetry that it had within 0.1 Å, and stretched to those datasets' lattice, which was relaxed at 800 eV. r²SCAN+rVV10, PBEsol and RPBE gave single points at those structures on the coarse mesh, stretched to each one's own lattice (for r²SCAN+rVV10 only to first order, by the pressure), and take r²SCAN's correction for the mesh and its force constants. Each relaxed its own gases and elements.", "search": "Each potential relaxed the guest from starts all over the crystal and within 2.8 Å of each vacancy, and shook the lowest forms. Forms with a neighbour of another element in the vacancy, and the guest at that neighbour's site, were also sought. r²SCAN screened the unlike low ones by single points, and relaxed the likeliest. A lower form can be missed, and the guest meets no other defect or guest. Twenty random cases were searched again, harder and from another seed but with the same potentials. They gave no lower interstitial, and one trap that was 0.04 eV lower. ", "definitions": "A solution energy is that of putting one guest atom in the crystal, in the lowest form found, and is positive where that costs energy. It's static unless it has the zero-point energies, of the guest and the gas alone. At a vacancy the guest may take the empty site or lie beside it, and the removed atom joins its own pure element (N₂ gas; hexagonal close-packed Ti), so those energies are lower in a crystal that is poor in that element, and the sites are not for one equilibrium. A binding energy is that gained when an interstitial guest meets a vacancy that is already there. A solubility is the guests per host atom in equilibrium with 1 bar of each named gas, for an ideal gas and guests that don't meet. Above about −2 it only says how far the guest's activity must fall for the solution to be dilute, and any compound that the guest forms with the host would cap it. Values at a temperature count the guest's own harmonic vibrations and its equivalent places, but not the host's vibrations, expansion, melting or changes of phase, which can be worth a decade or two. A relaxation volume is the defect's swelling of the crystal at a fixed shape: the rise in the cell's pressure times its volume, over the bulk modulus for an even scaling of the perfect crystal. A free crystal's can differ much where the crystal is anisotropic or its atoms shift under pressure, and a small one even in sign. The strain energy is roughly what the even swelling would release, and hasn't been taken off.", "known_errors": "We found no sound measurement for this sort of guest and host, so these values are unchecked. In tests, a still finer mesh moved solution and binding energies by up to 0.07 eV (6%) in eight cases, harder datasets at 600 eV by up to 0.04 eV (1%) in six, and a self-consistent density moved five solution energies by up to 0.03 eV (1%). Seventeen metals' vacancies were within 3% of a second program's. The fine mesh's own correction can be 0.6 eV (20 to 60%), so the other methods, which borrow it, aren't wholly independent. The cell's size wasn't tested. Relaxation volumes come from the coarse mesh, and were up to 12% off for five interstitials, and probably about 20% for copper's vacancy, though one doubtful test gave 50%.", "host": {"name": "TiN", "structure": "rock salt", "space_group": "Fm-3m (225)", "r²SCAN lattice constants, Å": [4.239, 4.239, 4.239], "r²SCAN bulk modulus, under a uniform stretch with no relaxation, GPa": 293, "supercell": "128 sites, about 12 Å or more from their images", "formation energy, eV per atom": {"r²SCAN": -1.93, "r²SCAN+rVV10": -2.02, "PBEsol": -1.93, "RPBE": -1.51}, "r²SCAN mean Bader charges, e": {"Ti": 1.81, "N": -1.81}}, "forms": {"as an interstitial": {"solution energy, eV": {"from F₂ gas": {"static": {"r²SCAN": 2.33, "r²SCAN+rVV10": 2.3, "PBEsol": 2.75, "RPBE": 2.76}, "with zero-point energies": {"r²SCAN": 2.4, "r²SCAN+rVV10": 2.38, "PBEsol": 2.82, "RPBE": 2.84}}, "from HF, leaving H₂": {"static": {"r²SCAN": 5.15, "r²SCAN+rVV10": 5.12, "PBEsol": 5.55, "RPBE": 5.46}, "with zero-point energies": {"r²SCAN": 5.14, "r²SCAN+rVV10": 5.11, "PBEsol": 5.54, "RPBE": 5.45}}}, "agreement": "r²SCAN, r²SCAN+rVV10, PBEsol and RPBE put the static solution energy from F₂ gas from 2.30 to 2.76 eV, a spread of 20% of r²SCAN's value.", "log₁₀ of the solubility in this form": {"under F₂": {"100 °C": {"r²SCAN": -36.9, "r²SCAN+rVV10": -36.6, "PBEsol": -42.6, "RPBE": -42.8}, "400 °C": {"r²SCAN": -22.7, "r²SCAN+rVV10": -22.5, "PBEsol": -25.8, "RPBE": -25.9}, "800 °C": {"r²SCAN": -16.0, "r²SCAN+rVV10": -15.9, "PBEsol": -18.0, "RPBE": -18.1}}, "under HF and H₂": {"100 °C": {"r²SCAN": -74.3, "r²SCAN+rVV10": -74.0, "PBEsol": -79.7, "RPBE": -78.6}, "400 °C": {"r²SCAN": -43.5, "r²SCAN+rVV10": -43.3, "PBEsol": -46.5, "RPBE": -45.9}, "800 °C": {"r²SCAN": -29.2, "r²SCAN+rVV10": -29.1, "PBEsol": -31.1, "RPBE": -30.7}}}, "r²SCAN's lowest form": {"form": "The guest lies 1.84 Å from the nearest site, which is one of N.", "guest's nearest atoms' distances, Å": {"Ti": [1.98, 1.98, 1.98, 1.98], "N": [2.12, 2.12, 2.12, 2.12]}, "guest's Bader charge, e": -0.77, "guest's Bader volume, Å³": 6.7, "quanta of the guest's vibrations, meV": [70, 70, 70], "relaxation volume, Å³": 12.9, "strain energy of the fixed cell, eV": 0.12, "atoms around the guest (x y z from it, Å)": "Ti -1.14 -1.14 1.14; Ti -1.14 1.14 -1.14; Ti 1.14 -1.14 -1.14; Ti 1.14 1.14 1.14; N -1.22 -1.22 -1.22; N -1.22 1.22 1.22; N 1.22 -1.22 1.22; N 1.22 1.22 -1.22"}}, "at the N vacancy": {"lone vacancy's formation energy, eV": {"r²SCAN": 3.05, "r²SCAN+rVV10": 3.25, "PBEsol": 2.83, "RPBE": 2.11}, "solution energy, with the making of the vacancy, eV": {"from F₂ gas": {"static": {"r²SCAN": -0.29, "r²SCAN+rVV10": -0.17, "PBEsol": -0.13, "RPBE": -0.56}, "with zero-point energies": {"r²SCAN": -0.28, "r²SCAN+rVV10": -0.15, "PBEsol": -0.11, "RPBE": -0.54}}, "from HF, leaving H₂": {"static": {"r²SCAN": 2.53, "r²SCAN+rVV10": 2.65, "PBEsol": 2.67, "RPBE": 2.13}, "with zero-point energies": {"r²SCAN": 2.46, "r²SCAN+rVV10": 2.58, "PBEsol": 2.6, "RPBE": 2.07}}}, "binding energy, eV": {"static": {"r²SCAN": 5.67, "r²SCAN+rVV10": 5.72, "PBEsol": 5.7, "RPBE": 5.43}, "with zero-point energies": {"r²SCAN": 5.73, "r²SCAN+rVV10": 5.78, "PBEsol": 5.76, "RPBE": 5.49}}, "agreement": "r²SCAN, r²SCAN+rVV10, PBEsol and RPBE put the static binding energy from 5.43 to 5.72 eV, a spread of 5% of r²SCAN's value.", "log₁₀ of the vacancies per host atom that would trap half of the guests": {"100 °C": {"r²SCAN": -77.8, "r²SCAN+rVV10": -78.5, "PBEsol": -78.3, "RPBE": -74.6}, "400 °C": {"r²SCAN": -43.6, "r²SCAN+rVV10": -43.9, "PBEsol": -43.8, "RPBE": -41.8}, "800 °C": {"r²SCAN": -27.7, "r²SCAN+rVV10": -27.9, "PBEsol": -27.8, "RPBE": -26.6}}, "in r²SCAN": {"form": "The guest is on a site of N, 0.0 Å from its centre.", "guest's nearest atoms' distances, Å": {"Ti": [2.31, 2.31, 2.31, 2.31, 2.31, 2.31], "N": [2.98, 2.98, 2.98, 2.98, 2.98, 2.98, 2.98, 2.98, 2.98, 2.98, 2.98, 2.98]}, "guest's Bader charge, e": -0.9, "guest's Bader volume, Å³": 10.1, "quanta of the guest's vibrations, meV": [32, 32, 32], "relaxation volume, Å³": 4.9, "strain energy of the fixed cell, eV": 0.02, "atoms around the guest (x y z from it, Å)": "Ti -2.31 0.00 0.00; Ti 0.00 -2.31 0.00; Ti 0.00 0.00 2.31; Ti 0.00 0.00 -2.31; Ti 0.00 2.31 0.00; Ti 2.31 0.00 0.00; N 0.00 2.10 2.10; N 0.00 -2.10 -2.10; N 2.10 0.00 2.10; N 2.10 -2.10 0.00; N -2.10 0.00 -2.10; N -2.10 2.10 0.00; N 2.10 2.10 0.00; N 2.10 0.00 -2.10; N 0.00 2.10 -2.10; N -2.10 -2.10 0.00; N -2.10 0.00 2.10; N 0.00 -2.10 2.10"}}, "at the Ti vacancy": {"lone vacancy's formation energy, eV": {"r²SCAN": 3.05, "r²SCAN+rVV10": 3.24, "PBEsol": 3.66, "RPBE": 2.8}, "solution energy, with the making of the vacancy, eV": {"from F₂ gas": {"static": {"r²SCAN": 3.44, "r²SCAN+rVV10": 3.53, "PBEsol": 4.37, "RPBE": 3.75}, "with zero-point energies": {"r²SCAN": 3.49, "r²SCAN+rVV10": 3.57, "PBEsol": 4.42, "RPBE": 3.8}}, "from HF, leaving H₂": {"static": {"r²SCAN": 6.27, "r²SCAN+rVV10": 6.35, "PBEsol": 7.17, "RPBE": 6.45}, "with zero-point energies": {"r²SCAN": 6.23, "r²SCAN+rVV10": 6.31, "PBEsol": 7.14, "RPBE": 6.42}}}, "binding energy, eV": {"static": {"r²SCAN": 1.94, "r²SCAN+rVV10": 2.02, "PBEsol": 2.04, "RPBE": 1.81}, "with zero-point energies": {"r²SCAN": 1.96, "r²SCAN+rVV10": 2.04, "PBEsol": 2.06, "RPBE": 1.83}}, "agreement": "r²SCAN, r²SCAN+rVV10, PBEsol and RPBE put the static binding energy from 1.81 to 2.04 eV, a spread of 12% of r²SCAN's value.", "log₁₀ of the vacancies per host atom that would trap half of the guests": {"100 °C": {"r²SCAN": -27.6, "r²SCAN+rVV10": -28.6, "PBEsol": -28.9, "RPBE": -25.8}, "400 °C": {"r²SCAN": -15.8, "r²SCAN+rVV10": -16.4, "PBEsol": -16.6, "RPBE": -14.9}, "800 °C": {"r²SCAN": -10.4, "r²SCAN+rVV10": -10.8, "PBEsol": -10.9, "RPBE": -9.8}}, "in r²SCAN": {"form": "The guest lies 1.03 Å from the nearest site, which is one of Ti. Site with no atom of its own within 0.7 Å: Ti (1.0 Å from the guest).", "guest's nearest atoms' distances, Å": {"Ti": [2.09, 2.09, 2.09], "N": [2.1, 2.1, 2.1, 2.6]}, "guest's Bader charge, e": -0.7, "guest's Bader volume, Å³": 8.6, "quanta of the guest's vibrations, meV": [37, 62, 62], "relaxation volume, Å³": 4.2, "strain energy of the fixed cell, eV": 0.01, "atoms around the guest (x y z from it, Å)": "Ti -0.62 -1.41 -1.41; Ti 1.41 -1.41 0.62; Ti 1.41 0.62 -1.41; N 1.85 0.71 0.71; N -0.71 0.71 -1.85; N -0.71 -1.85 0.71; N 1.50 -1.50 -1.50; N -0.58 2.77 0.58; N -0.58 0.58 2.77; N -2.77 0.58 0.58; Ti 1.49 0.61 2.70; Ti -2.70 0.61 -1.49; Ti 1.49 2.70 0.61; Ti -0.61 2.70 -1.49; Ti -2.70 -1.49 0.61; Ti -0.61 -1.49 2.70; N 1.51 2.72 -1.51; N 1.51 -1.51 2.72; N -2.72 -1.51 -1.51"}}}, "run_times": ["a perfect crystal, relaxed in r²SCAN in VASP, 3 runs (2 atoms): 111 to 251 s each on 32 vCPUs (AMD EPYC).", "a perfect crystal, relaxed in PBEsol in VASP, 2 runs (2 atoms): 52 to 151 s each on 32 vCPUs (AMD EPYC).", "a perfect crystal, relaxed in RPBE in VASP, 2 runs (2 atoms): 71 to 138 s each on 32 vCPUs (AMD EPYC).", "a perfect crystal, relaxed in r²SCAN+rVV10 in VASP, 2 runs (2 atoms): 106 to 262 s each on 32 vCPUs (AMD EPYC).", "a reference gas, relaxed in r²SCAN in VASP, with its vibrations, 4 runs (2 atoms): 197 to 355 s each on 16 vCPUs (AMD EPYC, Intel Xeon).", "a reference gas, relaxed in PBEsol in VASP, with its vibrations, 4 runs (2 atoms): 131 to 195 s each on 16 vCPUs (AMD EPYC, Intel Xeon).", "a reference gas, relaxed in RPBE in VASP, with its vibrations, 4 runs (2 atoms): 90 to 185 s each on 16 vCPUs (AMD EPYC).", "a reference gas, relaxed in r²SCAN+rVV10 in VASP, with its vibrations, 4 runs (2 atoms): 550 to 1,448 s each on 16 vCPUs (AMD EPYC).", "single points in r²SCAN and r²SCAN+rVV10 in VASP, with Bader charges by critic2, and r²SCAN's levels on the fine mesh, 7 runs (127 to 129 atoms): 2,379 to 6,860 s each on 32 vCPUs (AMD EPYC, Intel Xeon).", "a PBEsol single point in VASP, on the coarse mesh, 7 runs (127 to 129 atoms): 940 to 1,323 s each on 16 vCPUs (AMD EPYC, Intel Xeon).", "a RPBE single point in VASP, on the coarse mesh, 7 runs (127 to 129 atoms): 1,084 to 1,448 s each on 16 vCPUs (AMD EPYC).", "a search for forms and paths with the learned potential PET-OMat-S 1.0, which only proposes structures (129 atoms): 904 s on 8 vCPUs (AMD EPYC).", "a search for forms and paths with the learned potential PET-MAD-S 1.6, which only proposes structures (129 atoms): 3,244 s on 8 vCPUs (AMD EPYC).", "the choice of the next runs, with any further paths from the learned potential PET-OMat-S 1.0, 7 runs: 1 to 4 s each on 4 vCPUs (AMD EPYC, Intel Xeon).", "a r²SCAN single point in VASP, to screen a proposed structure, 11 runs (128 to 129 atoms): 832 to 1,377 s each on 16 vCPUs (AMD EPYC, Intel Xeon).", "a r²SCAN relaxation in VASP, with the guest's force constants, 3 runs (128 to 129 atoms): 2,370 to 2,457 s each on 32 vCPUs (AMD EPYC, Intel Xeon).", "a r²SCAN search for a saddle in VASP, with the guest's force constants and a descent to its ends, 4 runs (129 atoms): 1,498 to 4,806 s each on 32 vCPUs (AMD EPYC, Intel Xeon).", "a r²SCAN search for a saddle in VASP, from an elastic band, with the guest's force constants and a descent to its ends, 2 runs (129 atoms): 5,495 to 13,440 s each on 32 vCPUs (AMD EPYC).", "PBEsol single points in VASP, with and without spin, 4 runs (128 to 129 atoms): 2,044 to 2,152 s each on 16 vCPUs (Intel Xeon).", "a search for single sites' forms with the learned potential PET-MAD-S 1.6, which only proposes structures, 2 runs (127 atoms): 473 to 630 s each on 4 vCPUs (AMD EPYC).", "a search for single sites' forms with the learned potential PET-OMat-S 1.0, which only proposes structures, 2 runs (127 atoms): 373 to 538 s each on 4 vCPUs (AMD EPYC).", "a r²SCAN relaxation in VASP, 2 runs (127 atoms): 1,274 to 1,331 s each on 32 vCPUs (AMD EPYC).", "a search for the guest's forms at a vacancy with the learned potential PET-OMat-S 1.0, which only proposes structures, 4 runs (128 atoms): 87 to 208 s each on 8 vCPUs (AMD EPYC, Intel Xeon).", "a search for the guest's forms at a vacancy with the learned potential PET-MAD-S 1.6, which only proposes structures, 2 runs (128 atoms): 183 to 272 s each on 8 vCPUs (AMD EPYC)."]}